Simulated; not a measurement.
{"material": "P6₃/mmc TaS₂(0001) on R3m InGaZnO₄(11-20)", "family": "metals on semiconductors and insulators", "design": {"substrate": "InGaZnO4", "film": "TaS2", "fit": 1}, "method": "One abrupt interface between two stoichiometric slabs in vacuum, at 0 K, with the film strained to the substrate. Indices are on the axes of each space group's standard setting. Each crystal was relaxed beforehand in r²SCAN+rVV10 in VASP. The learned potential PET-MAD ranked its faces and endings, and with D3 chose the arrangement, and but for magnetic metals and some other magnets set the film's thinning and inner displacements and each slab's far face, which DFT holds as they are. r²SCAN+rVV10 in our DFT code (PAW, 480 eV, dipole correction) relaxed up to 6 Å on each side of the interface, and the same atoms of each slab alone, for up to three pairs of endings. The values are those of the pair with the highest work of separation less the cost of its two cuts, which is the potential's less what the bare slabs gain in DFT. Band edges are those of the unstrained bulk crystals in HSE06, plus any spin–orbit shift from r²SCAN in VASP, lined up by the atoms' potentials in each slab's middle, and followed to the interface along any field there.", "check_against_measurements": {"summary": "The barriers were compared with published measurements on 249 pairs, whatever face was measured and with a pair's two barriers related by its measured gap, and were 0.45 eV off for electrons and 0.53 for holes (root mean square), with the largest misses on wide gaps. Their differences between two substrates under one metal beat predicting none, though for electrons only narrowly without the gaps of over 5 eV, but those between two metals on one substrate didn't: they were 0.44 eV off against 0.38, though 70% of those measured at 0.2 eV or more had the right sign. The works were compared with those of 62 pairs, mostly from liquid drops on ceramics or glass and then raised by 28% (the median by which the solid metals' calculated surface energies exceed their liquids' measured surface tensions), and were 0.76 J/m² too high on average, most of all on nitrides, SiC and diamond, and their differences were worse than predicting none (1.04 against 0.54 J/m²). The dipole is unchecked. Where two metals' barriers were calculated to differ by 0.65 eV or more, the measured difference was typically a third of that, so a ranking of metals is the calculation's, and may not hold in real contacts. The 25 electron barriers that were calculated at 0.6 eV or less, with 1.5 eV or more for holes, were 0.5 eV too low on average. About a fifth of the library was added after this comparison: most of its magnets, ordered alloys and semimetals, every crystal of over 24 atoms, and those with Pr, Nd or a noble gas. Eleven electron barriers with those metals, seven of them Cr's, were then 0.77 eV off, or 0.43 without Cr on BN, which was 2.2 eV too low. Three more were stopped unfinished.", "properties": {"electron barrier": {"bar": "missed, with an error in a change of substrate of 0.63 eV, against a bar of 0.40 and 1.31 for predicting no change", "least_change_taken_as_resolved": "0.65 eV"}, "hole barrier": {"bar": "missed, with an error in a change of substrate of 0.80 eV, against a bar of 0.40 and 1.71 for predicting no change", "least_change_taken_as_resolved": "0.8 eV"}}, "failed": {"a barrier's change between two metals on one substrate": "an error of 0.44 eV, against a bar of 0.40 and 0.38 for predicting no change", "work of separation": "an error in a change of 1.04 J/m², against a bar of 0.45 and 0.54 for predicting no change"}}, "known_limit": "Against measurements of liquid metals on crystals with a gap, this method's works of separation did worse than predicting no change. They are those of ideal, clean faces, and can be many times the measured ones, above all on diamond, SiC and nitrides. Our DFT code often warns that a k-mesh, which is shifted off Γ, lacks the crystal's symmetry. For 107 bulk crystals with that warning, the HSE06 gaps were within 0.1 eV of VASP's. Its effect on the slabs is untested.", "warnings": ["InGaZnO₄ is a small ordered cell, which stands for a crystal whose mixed atoms are usually disordered. Its gap and band edges may differ from a random one's by a few tenths of an eV.", "Nothing tests how far the two crystals would react in time, or whether this interface could be grown. Other faces, endings or oxygen contents can give very different values."], "substrate": {"formula": "InGaZnO4", "space_group": "R3m", "lattice_lengths_A": [3.31, 3.31, 25.721], "face": "(11-20)", "cells_in_the_ending": 1, "outer_planes_before_relaxing": "InGaZnO₄, InGaZnO₄ at 1.7 Å", "on_the_relaxed_bare_face": "each element's outermost atom lies at a depth of 0.0 Å for O, 0.3 Å for In, 0.3 Å for Ga and 0.4 Å for Zn", "hse06_gap_eV": 2.99, "r2scan_rvv10_gap_without_spin_orbit_coupling_eV": 1.71, "spin_orbit_coupling_included": true, "bare_ionisation_energy_eV": 7.15, "bare_electron_affinity_eV": 4.16}, "film": {"formula": "TaS2", "space_group": "P6_3/mmc", "lattice_lengths_A": [3.322, 3.322, 12.152], "face": "(0001)", "cells_in_the_ending": 1, "outer_planes_before_relaxing": "S, Ta at 1.6 Å", "on_the_relaxed_bare_face": "each element's outermost atom lies at a depth of 0.0 Å for S and 1.6 Å for Ta", "note": "The lattice lengths are the unstrained crystal's, and the bare levels the strained film's.", "bare_work_function_eV": 6.07}, "fit": "16 cells of TaS₂(0001) on 3 of InGaZnO₄(11-20), with [1-100] along [4-40-1], in 147.5 Å² and 327 atoms; the film is strained by −0.2% and −3.4% in the plane and +1.5% along its normal", "values": {"electron_barrier_eV": 1.93, "hole_barrier_eV": 1.06, "work_of_separation_J_per_m2": 0.41, "shortest_distance_across_A": 2.8, "interface_dipole_eV": -0.02}, "standard_errors": {}, "definitions": {"electron_barrier_eV": "The substrate's conduction edge less the Fermi level.", "hole_barrier_eV": "The Fermi level less the substrate's valence edge.", "work_of_separation_J_per_m2": "The energy to part the interface into two relaxed slabs, with the film still strained.", "shortest_distance_across_A": "The shortest distance between an atom of the substrate and one of the film.", "interface_dipole_eV": "How far joining raises the film's levels against the substrate's, from where a common vacuum level puts them."}, "search": ["the learned potential PET-MAD, with D3's dispersion, relaxed 32 placings, and has a work of separation of 0.53 J/m² for this one", "InGaZnO₄ ends, before relaxing and in one cell of its face, in InGaZnO₄, InGaZnO₄ at 1.7 Å", "TaS₂ ends, before relaxing and in one cell of its face, in S, Ta at 1.6 Å"], "other_endings": [], "bonding": "shortest distance across 2.80 Å (S–In, the film's atom first); contacts within 1.17 times their covalent radii and 0.7 Å of both atoms' shortest: S–In 0.7 per nm² at 2.80 Å", "structure": {"cell_A": [[7.644, 8.574, 0.0], [-9.555, 8.574, 0.0], [0.0, 0.0, 43.2]], "symbols": "Zn In Ga O O O O Zn In Ga O O O O Zn In Ga O O O O Zn In Ga O O O O Zn In Ga O O O O Zn In Ga O O O O Zn In Ga O O O O Zn In Ga O O O O Zn In Ga O O O O Zn In Ga O O O O Zn In Ga O O O O Zn In Ga O O O O Zn In Ga O O O O Zn In Ga O O O O Zn In Ga O O O O Zn In Ga O O O O Zn In Ga O O O O Zn In Ga O O O O Zn In Ga O O O O Zn In Ga O O O O Zn In Ga O O O O Zn In Ga O O O O Zn In Ga O O O O Zn In Ga O O O O Zn In Ga O O O O Zn In Ga O O O O Zn In Ga O O O O Zn In Ga O O O O Zn In Ga O O O O Zn In Ga O O O O Zn In Ga O O O O Zn In Ga O O O O Zn In Ga O O O O S Ta S S Ta S S Ta S S Ta S S Ta S S Ta S S Ta S S Ta S S Ta S S Ta S S Ta S S Ta S S Ta S S Ta S S Ta S S Ta S S Ta S S Ta S S Ta S S Ta S S Ta S S Ta S S Ta S S Ta S S Ta S S Ta S S Ta S S Ta S S Ta S S Ta S S Ta S S Ta S", "substrate_atoms": 231, "positions_from_the_learned_potential_A": [[2.28, 8.85, 7.69], [-1.89, 12.01, 7.58], [-0.19, 14.59, 7.59], [-2.04, 14.31, 7.47], [-7.63, 7.83, 7.35], [0.07, 12.75, 7.32], [2.22, 10.71, 7.43], [-0.9, 8.57, 8.98], [0.98, 11.62, 8.99], [-4.81, 6.09, 9.08], [-6.7, 6.1, 9.14], [-4.71, 8.07, 8.96], [-2.94, 12.71, 9.31], [-0.91, 10.57, 8.99], [1.93, 8.55, 10.74], [-1.91, 11.54, 10.75], [-0.01, 14.63, 10.75], [-1.91, 14.75, 10.73], [-7.6, 8.07, 10.69], [-0.03, 12.67, 10.72], [1.89, 10.51, 10.72], [-0.96, 8.58, 12.38], [0.96, 11.61, 12.38], [-4.78, 6.06, 12.38], [-6.69, 6.07, 12.38], [-4.78, 8.02, 12.38], [-2.87, 12.68, 12.38], [-0.96, 10.55, 12.38], [1.91, 8.58, 14.04], [-1.91, 11.61, 14.04], [0.0, 14.63, 14.04], [-1.91, 14.65, 14.04], [-7.64, 8.02, 14.04], [0.0, 12.68, 14.04], [1.91, 10.55, 14.04], [-0.96, 8.58, 15.69], [0.96, 11.61, 15.69], [-4.78, 6.06, 15.69], [-6.69, 6.07, 15.69], [-4.78, 8.02, 15.69], [-2.87, 12.68, 15.69], [-0.96, 10.55, 15.69], [1.91, 8.58, 17.34], [-1.91, 11.61, 17.34], [-0.0, 14.63, 17.34], [-1.91, 14.65, 17.34], [-7.64, 8.02, 17.34], [-0.0, 12.68, 17.34], [1.91, 10.55, 17.34], [-0.96, 8.58, 19.0], [0.96, 11.61, 19.0], [-4.78, 6.06, 19.0], [-6.69, 6.07, 19.0], [-4.78, 8.02, 19.0], [-2.87, 12.68, 19.0], [-0.96, 10.55, 19.0], [1.93, 8.57, 20.63], [-1.91, 11.54, 20.65], [-0.01, 14.6, 20.61], [-1.9, 14.71, 20.62], [-7.62, 8.06, 20.66], [-0.02, 12.65, 20.66], [1.91, 10.52, 20.6], [-0.97, 8.58, 22.39], [0.99, 11.51, 22.38], [-4.79, 6.04, 22.3], [-6.67, 6.11, 22.2], [-4.69, 8.05, 22.41], [-2.92, 12.7, 22.12], [-0.96, 10.58, 22.4], [2.2, 8.56, 23.75], [-1.89, 12.01, 23.88], [-0.13, 14.57, 23.76], [-1.98, 14.35, 23.86], [-7.61, 7.83, 23.95], [0.11, 12.73, 23.96], [2.22, 10.5, 23.82], [-3.46, 8.85, 7.69], [1.93, 3.44, 7.58], [3.63, 6.02, 7.59], [1.78, 5.73, 7.47], [3.84, 7.83, 7.35], [-5.67, 12.75, 7.32], [-3.51, 10.71, 7.43], [-6.64, 8.57, 8.98], [-4.75, 11.62, 8.99], [-2.9, 14.66, 9.08], [4.77, 6.1, 9.14], [6.76, 8.07, 8.96], [0.88, 4.14, 9.31], [-6.64, 10.57, 8.99], [-3.8, 8.55, 10.74], [1.91, 2.96, 10.75], [3.82, 6.05, 10.75], [1.92, 6.18, 10.73], [3.87, 8.07, 10.69], [-5.77, 12.67, 10.72], [-3.84, 10.51, 10.72], [-6.69, 8.58, 12.38], [-4.78, 11.61, 12.38], [-2.87, 14.63, 12.38], [4.78, 6.07, 12.38], [6.69, 8.02, 12.38], [0.96, 4.11, 12.38], [-6.69, 10.55, 12.38], [-3.82, 8.58, 14.04], [1.91, 3.03, 14.04], [3.82, 6.06, 14.04], [1.91, 6.07, 14.04], [3.82, 8.02, 14.04], [-5.73, 12.68, 14.04], [-3.82, 10.55, 14.04], [-6.69, 8.58, 15.69], [-4.78, 11.61, 15.69], [-2.87, 14.63, 15.69], [4.78, 6.07, 15.69], [6.69, 8.02, 15.69], [0.96, 4.11, 15.69], [-6.69, 10.55, 15.69], [-3.82, 8.58, 17.34], [1.91, 3.03, 17.34], [3.82, 6.06, 17.34], [1.91, 6.07, 17.34], [3.82, 8.02, 17.34], [-5.73, 12.68, 17.34], [-3.82, 10.55, 17.34], [-6.69, 8.58, 19.0], [-4.78, 11.61, 19.0], [-2.87, 14.63, 19.0], [4.78, 6.07, 19.0], [6.69, 8.02, 19.0], [0.96, 4.11, 19.0], [-6.69, 10.55, 19.0], [-3.82, 8.56, 20.66], [1.92, 3.01, 20.67], [3.81, 6.05, 20.63], [1.91, 6.12, 20.64], [3.86, 8.06, 20.68], [-5.76, 12.66, 20.64], [-3.84, 10.52, 20.64], [-6.62, 8.52, 22.35], [-4.76, 11.64, 22.37], [-2.89, 14.64, 22.28], [4.78, 6.03, 22.23], [6.74, 8.04, 22.34], [0.99, 4.15, 22.3], [-6.62, 10.52, 22.37], [-3.54, 8.84, 23.77], [1.95, 3.11, 23.92], [3.66, 6.05, 23.79], [1.84, 6.29, 23.9], [4.01, 7.86, 24.0], [-5.82, 12.76, 23.97], [-3.56, 10.72, 23.93], [-9.19, 8.85, 7.69], [-3.8, 3.44, 7.58], [-2.1, 6.02, 7.59], [-3.95, 5.73, 7.47], [-1.9, 7.83, 7.35], [-1.84, 4.18, 7.32], [0.31, 2.14, 7.43], [4.83, 8.57, 8.98], [-0.93, 3.05, 8.99], [0.92, 6.09, 9.08], [-0.96, 6.1, 9.14], [1.03, 8.07, 8.96], [2.79, 12.71, 9.31], [4.82, 10.57, 8.99], [-1.89, 17.13, 10.74], [3.82, 11.54, 10.75], [-1.92, 6.05, 10.75], [-3.82, 6.18, 10.73], [-1.86, 8.07, 10.69], [-1.95, 4.1, 10.72], [-0.02, 1.94, 10.72], [4.78, 8.58, 12.38], [-0.96, 3.03, 12.38], [0.96, 6.06, 12.38], [-0.96, 6.07, 12.38], [0.96, 8.02, 12.38], [2.87, 12.68, 12.38], [4.78, 10.55, 12.38], [-0.0, 0.01, 14.04], [3.82, 11.61, 14.04], [-1.91, 6.06, 14.04], [-3.82, 6.07, 14.04], [-1.91, 8.02, 14.04], [-1.91, 4.11, 14.04], [0.0, 1.97, 14.04], [4.78, 8.58, 15.69], [-0.96, 3.03, 15.69], [0.96, 6.06, 15.69], [-0.96, 6.07, 15.69], [0.96, 8.02, 15.69], [2.87, 12.68, 15.69], [4.78, 10.55, 15.69], [-0.0, 0.01, 17.34], [3.82, 11.61, 17.34], [-1.91, 6.06, 17.34], [-3.82, 6.07, 17.34], [-1.91, 8.02, 17.34], [-1.91, 4.11, 17.34], [0.0, 1.97, 17.34], [4.78, 8.58, 19.0], [-0.96, 3.03, 19.0], [0.96, 6.06, 19.0], [-0.96, 6.07, 19.0], [0.96, 8.02, 19.0], [2.87, 12.68, 19.0], [4.78, 10.55, 19.0], [-9.53, 8.58, 20.63], [3.83, 11.56, 20.65], [-1.91, 6.06, 20.64], [-3.82, 6.13, 20.64], [-1.89, 8.06, 20.67], [-1.92, 4.1, 20.64], [0.01, 1.99, 20.66], [4.83, 8.62, 22.38], [-0.92, 3.1, 22.39], [0.93, 6.12, 22.32], [-0.96, 6.05, 22.25], [0.94, 8.13, 22.27], [2.79, 12.66, 22.13], [4.84, 10.6, 22.36], [-9.28, 8.7, 23.72], [3.81, 11.9, 23.88], [-2.14, 6.0, 23.83], [-3.98, 5.71, 23.91], [-1.94, 7.83, 23.97], [-1.87, 4.16, 24.01], [0.21, 2.0, 23.87], [0.69, 5.54, 35.88], [1.95, 6.96, 34.3], [0.69, 5.54, 32.73], [2.54, 5.19, 29.81], [1.99, 7.0, 28.25], [2.55, 5.21, 26.69], [-6.48, 11.97, 35.88], [-5.21, 13.39, 34.3], [-6.48, 11.97, 32.73], [-4.64, 11.6, 29.81], [-5.17, 13.41, 28.24], [-4.61, 11.64, 26.66], [-0.03, 2.32, 35.88], [1.24, 3.75, 34.3], [-0.03, 2.32, 32.73], [-7.72, 10.52, 29.72], [1.29, 3.78, 28.22], [-7.67, 10.59, 26.59], [4.51, 9.83, 35.88], [-1.87, 2.67, 34.3], [4.51, 9.83, 32.73], [6.38, 9.49, 29.71], [-1.79, 2.7, 28.13], [6.35, 9.47, 26.55], [-4.09, 9.83, 35.88], [-2.82, 11.25, 34.3], [-4.09, 9.83, 32.73], [-2.24, 9.45, 29.79], [-2.81, 11.24, 28.24], [-2.22, 9.49, 26.66], [-7.19, 8.75, 35.88], [-5.93, 10.18, 34.3], [-7.2, 8.75, 32.73], [-5.34, 8.39, 29.74], [-5.85, 10.19, 28.18], [-5.31, 8.41, 26.57], [-2.66, 16.26, 35.88], [-9.03, 9.1, 34.3], [-2.66, 16.26, 32.73], [-0.8, 15.92, 29.72], [-9.01, 9.12, 28.12], [-0.82, 15.88, 26.61], [3.79, 6.61, 35.88], [5.06, 8.03, 34.3], [3.79, 6.61, 32.73], [-3.9, 14.86, 29.77], [5.1, 8.06, 28.17], [-3.94, 14.82, 26.61], [-1.7, 7.68, 35.88], [-0.43, 9.1, 34.3], [-1.7, 7.68, 32.73], [0.15, 7.34, 29.81], [-0.38, 9.12, 28.22], [0.17, 7.34, 26.65], [-4.81, 6.61, 35.88], [-3.54, 8.03, 34.3], [-4.81, 6.61, 32.73], [-2.96, 6.25, 29.76], [-3.5, 8.06, 28.19], [-2.9, 6.26, 26.64], [-0.27, 14.11, 35.88], [-6.65, 6.96, 34.3], [-0.27, 14.11, 32.73], [1.59, 13.78, 29.73], [-6.6, 6.99, 28.15], [1.59, 13.77, 26.58], [-3.37, 13.04, 35.88], [-2.11, 14.46, 34.3], [-3.37, 13.04, 32.73], [-1.51, 12.7, 29.74], [-2.09, 14.5, 28.18], [-1.56, 12.65, 26.64], [-2.42, 4.47, 35.88], [-1.15, 5.89, 34.3], [-2.42, 4.47, 32.73], [-0.57, 4.09, 29.77], [-1.08, 5.9, 28.22], [-0.51, 4.14, 26.63], [2.12, 11.97, 35.88], [-4.26, 4.82, 34.3], [2.12, 11.97, 32.73], [4.0, 11.63, 29.7], [-4.22, 4.86, 28.16], [3.97, 11.62, 26.59], [-0.98, 10.9, 35.88], [0.28, 12.32, 34.3], [-0.98, 10.9, 32.73], [0.87, 10.57, 29.78], [0.34, 12.34, 28.17], [0.85, 10.54, 26.62], [1.4, 8.75, 35.88], [2.67, 10.18, 34.3], [1.4, 8.75, 32.73], [3.28, 8.43, 29.78], [2.68, 10.2, 28.19], [3.22, 8.41, 26.66]], "relaxed_positions_A": [[2.28, 8.85, 7.69], [-1.89, 12.01, 7.58], [-0.19, 14.59, 7.59], [-2.04, 14.31, 7.47], [-7.63, 7.83, 7.35], [0.07, 12.75, 7.32], [2.22, 10.71, 7.43], [-0.9, 8.57, 8.98], [0.98, 11.62, 8.99], [-4.81, 6.09, 9.08], [-6.7, 6.1, 9.14], [-4.71, 8.07, 8.96], [-2.94, 12.71, 9.31], [-0.91, 10.57, 8.99], [1.93, 8.55, 10.74], [-1.91, 11.54, 10.75], [-0.01, 14.63, 10.75], [-1.91, 14.75, 10.73], [-7.6, 8.07, 10.69], [-0.03, 12.67, 10.72], [1.89, 10.51, 10.72], [-0.96, 8.58, 12.38], [0.96, 11.61, 12.38], [-4.78, 6.06, 12.38], [-6.69, 6.07, 12.38], [-4.78, 8.02, 12.38], [-2.87, 12.68, 12.38], [-0.96, 10.55, 12.38], [1.91, 8.58, 14.04], [-1.91, 11.61, 14.04], [0.0, 14.63, 14.04], [-1.91, 14.65, 14.04], [-7.64, 8.02, 14.04], [0.0, 12.68, 14.04], [1.91, 10.55, 14.04], [-0.96, 8.58, 15.69], [0.96, 11.61, 15.69], [-4.78, 6.06, 15.69], [-6.69, 6.07, 15.69], [-4.78, 8.02, 15.69], [-2.87, 12.68, 15.69], [-0.96, 10.55, 15.69], [1.91, 8.58, 17.34], [-1.91, 11.61, 17.34], [0.0, 14.63, 17.34], [-1.91, 14.65, 17.34], [-7.64, 8.02, 17.34], [0.0, 12.68, 17.34], [1.91, 10.55, 17.34], [-0.96, 8.58, 19.0], [0.96, 11.61, 19.0], [-4.78, 6.06, 19.0], [-6.69, 6.07, 19.0], [-4.78, 8.02, 19.0], [-2.87, 12.68, 19.0], [-0.96, 10.55, 19.0], [1.94, 8.58, 20.61], [-1.91, 11.55, 20.64], [-0.01, 14.6, 20.61], [-1.9, 14.71, 20.63], [-7.62, 8.06, 20.67], [-0.02, 12.65, 20.67], [1.91, 10.53, 20.62], [-0.96, 8.59, 22.39], [0.98, 11.52, 22.37], [-4.8, 6.05, 22.29], [-6.67, 6.12, 22.2], [-4.7, 8.05, 22.4], [-2.92, 12.7, 22.12], [-0.96, 10.58, 22.41], [2.21, 8.6, 23.71], [-1.88, 12.01, 23.85], [-0.14, 14.57, 23.74], [-1.98, 14.36, 23.87], [-7.6, 7.84, 23.96], [0.11, 12.74, 23.98], [2.21, 10.53, 23.86], [-3.46, 8.85, 7.69], [1.93, 3.44, 7.58], [3.63, 6.02, 7.59], [1.78, 5.73, 7.47], [3.84, 7.83, 7.35], [-5.67, 12.75, 7.32], [-3.51, 10.71, 7.43], [-6.64, 8.57, 8.98], [-4.75, 11.62, 8.99], [-2.9, 14.66, 9.08], [4.77, 6.1, 9.14], [6.76, 8.07, 8.96], [0.88, 4.14, 9.31], [-6.64, 10.57, 8.99], [-3.8, 8.55, 10.74], [1.91, 2.96, 10.75], [3.82, 6.05, 10.75], [1.92, 6.18, 10.73], [3.87, 8.07, 10.69], [-5.77, 12.67, 10.72], [-3.84, 10.51, 10.72], [-6.69, 8.58, 12.38], [-4.78, 11.61, 12.38], [-2.87, 14.63, 12.38], [4.78, 6.07, 12.38], [6.69, 8.02, 12.38], [0.96, 4.11, 12.38], [-6.69, 10.55, 12.38], [-3.82, 8.58, 14.04], [1.91, 3.03, 14.04], [3.82, 6.06, 14.04], [1.91, 6.07, 14.04], [3.82, 8.02, 14.04], [-5.73, 12.68, 14.04], [-3.82, 10.55, 14.04], [-6.69, 8.58, 15.69], [-4.78, 11.61, 15.69], [-2.87, 14.63, 15.69], [4.78, 6.07, 15.69], [6.69, 8.02, 15.69], [0.96, 4.11, 15.69], [-6.69, 10.55, 15.69], [-3.82, 8.58, 17.34], [1.91, 3.03, 17.34], [3.82, 6.06, 17.34], [1.91, 6.07, 17.34], [3.82, 8.02, 17.34], [-5.73, 12.68, 17.34], [-3.82, 10.55, 17.34], [-6.69, 8.58, 19.0], [-4.78, 11.61, 19.0], [-2.87, 14.63, 19.0], [4.78, 6.07, 19.0], [6.69, 8.02, 19.0], [0.96, 4.11, 19.0], [-6.69, 10.55, 19.0], [-3.81, 8.57, 20.64], [1.92, 3.01, 20.65], [3.81, 6.05, 20.62], [1.91, 6.13, 20.65], [3.86, 8.05, 20.69], [-5.76, 12.66, 20.65], [-3.84, 10.53, 20.66], [-6.62, 8.53, 22.34], [-4.76, 11.64, 22.36], [-2.89, 14.65, 22.28], [4.78, 6.03, 22.23], [6.74, 8.04, 22.35], [0.98, 4.15, 22.27], [-6.63, 10.53, 22.38], [-3.52, 8.85, 23.72], [1.95, 3.14, 23.89], [3.65, 6.05, 23.77], [1.82, 6.25, 23.9], [3.99, 7.87, 23.99], [-5.81, 12.76, 23.99], [-3.56, 10.72, 23.95], [-9.19, 8.85, 7.69], [-3.8, 3.44, 7.58], [-2.1, 6.02, 7.59], [-3.95, 5.73, 7.47], [-1.9, 7.83, 7.35], [-1.84, 4.18, 7.32], [0.31, 2.14, 7.43], [4.83, 8.57, 8.98], [-0.93, 3.05, 8.99], [0.92, 6.09, 9.08], [-0.96, 6.1, 9.14], [1.03, 8.07, 8.96], [2.79, 12.71, 9.31], [4.82, 10.57, 8.99], [-1.89, 17.13, 10.74], [3.82, 11.54, 10.75], [-1.92, 6.05, 10.75], [-3.82, 6.18, 10.73], [-1.86, 8.07, 10.69], [-1.95, 4.1, 10.72], [-0.02, 1.94, 10.72], [4.78, 8.58, 12.38], [-0.96, 3.03, 12.38], [0.96, 6.06, 12.38], [-0.96, 6.07, 12.38], [0.96, 8.02, 12.38], [2.87, 12.68, 12.38], [4.78, 10.55, 12.38], [0.0, 0.01, 14.04], [3.82, 11.61, 14.04], [-1.91, 6.06, 14.04], [-3.82, 6.07, 14.04], [-1.91, 8.02, 14.04], [-1.91, 4.11, 14.04], [0.0, 1.97, 14.04], [4.78, 8.58, 15.69], [-0.96, 3.03, 15.69], [0.96, 6.06, 15.69], [-0.96, 6.07, 15.69], [0.96, 8.02, 15.69], [2.87, 12.68, 15.69], [4.78, 10.55, 15.69], [0.0, 0.01, 17.34], [3.82, 11.61, 17.34], [-1.91, 6.06, 17.34], [-3.82, 6.07, 17.34], [-1.91, 8.02, 17.34], [-1.91, 4.11, 17.34], [0.0, 1.97, 17.34], [4.78, 8.58, 19.0], [-0.96, 3.03, 19.0], [0.96, 6.06, 19.0], [-0.96, 6.07, 19.0], [0.96, 8.02, 19.0], [2.87, 12.68, 19.0], [4.78, 10.55, 19.0], [-9.53, 8.59, 20.62], [3.83, 11.56, 20.64], [-1.92, 6.06, 20.63], [-3.82, 6.14, 20.64], [-1.89, 8.06, 20.68], [-1.92, 4.1, 20.66], [0.0, 1.99, 20.68], [4.84, 8.63, 22.37], [-0.93, 3.1, 22.39], [0.92, 6.12, 22.31], [-0.96, 6.06, 22.25], [0.95, 8.13, 22.28], [2.79, 12.66, 22.13], [4.84, 10.6, 22.38], [-9.26, 8.74, 23.69], [3.82, 11.91, 23.86], [-2.13, 6.01, 23.79], [-3.97, 5.74, 23.91], [-1.93, 7.84, 23.99], [-1.86, 4.18, 24.03], [0.22, 2.03, 23.91], [0.71, 5.53, 35.91], [1.98, 6.95, 34.33], [0.71, 5.53, 32.76], [2.55, 5.19, 29.82], [1.97, 6.98, 28.26], [2.57, 5.21, 26.71], [-6.45, 11.96, 35.91], [-5.19, 13.38, 34.33], [-6.46, 11.96, 32.76], [-4.63, 11.61, 29.84], [-5.15, 13.4, 28.27], [-4.61, 11.64, 26.67], [-0.0, 2.31, 35.91], [1.26, 3.74, 34.33], [-0.01, 2.31, 32.76], [-7.71, 10.52, 29.74], [1.27, 3.77, 28.24], [-7.68, 10.57, 26.63], [4.53, 9.82, 35.91], [-1.84, 2.66, 34.33], [4.53, 9.82, 32.76], [6.37, 9.48, 29.77], [-1.76, 2.69, 28.18], [6.36, 9.47, 26.59], [-4.07, 9.82, 35.91], [-2.8, 11.24, 34.33], [-4.07, 9.82, 32.76], [-2.21, 9.45, 29.8], [-2.83, 11.23, 28.26], [-2.21, 9.48, 26.67], [-7.17, 8.74, 35.91], [-5.9, 10.17, 34.33], [-7.17, 8.74, 32.76], [-5.34, 8.39, 29.79], [-5.82, 10.18, 28.21], [-5.32, 8.41, 26.59], [-2.63, 16.25, 35.91], [-9.01, 9.09, 34.33], [-2.63, 16.25, 32.76], [-0.78, 15.92, 29.76], [-9.02, 9.13, 28.18], [-0.8, 15.89, 26.66], [3.82, 6.6, 35.91], [5.08, 8.02, 34.33], [3.82, 6.6, 32.76], [-3.9, 14.85, 29.81], [5.13, 8.05, 28.21], [-3.92, 14.83, 26.64], [-1.68, 7.67, 35.91], [-0.41, 9.09, 34.33], [-1.68, 7.67, 32.76], [0.15, 7.34, 29.83], [-0.36, 9.11, 28.23], [0.17, 7.34, 26.64], [-4.78, 6.6, 35.91], [-3.52, 8.02, 34.33], [-4.78, 6.6, 32.76], [-2.93, 6.26, 29.77], [-3.52, 8.06, 28.21], [-2.9, 6.26, 26.68], [-0.24, 14.1, 35.91], [-6.62, 6.95, 34.33], [-0.24, 14.1, 32.76], [1.59, 13.77, 29.79], [-6.57, 6.98, 28.2], [1.59, 13.76, 26.61], [-3.35, 13.03, 35.91], [-2.08, 14.45, 34.33], [-3.35, 13.03, 32.76], [-1.51, 12.69, 29.76], [-2.09, 14.51, 28.22], [-1.55, 12.66, 26.68], [-2.39, 4.46, 35.91], [-1.13, 5.88, 34.33], [-2.39, 4.46, 32.76], [-0.56, 4.1, 29.81], [-1.05, 5.9, 28.23], [-0.52, 4.13, 26.63], [2.14, 11.96, 35.91], [-4.23, 4.81, 34.33], [2.14, 11.96, 32.76], [4.01, 11.63, 29.72], [-4.24, 4.87, 28.2], [3.99, 11.62, 26.64], [-0.96, 10.89, 35.91], [0.31, 12.31, 34.33], [-0.96, 10.89, 32.76], [0.87, 10.56, 29.81], [0.36, 12.34, 28.21], [0.85, 10.56, 26.63], [1.43, 8.74, 35.91], [2.69, 10.17, 34.33], [1.43, 8.74, 32.76], [3.28, 8.42, 29.79], [2.67, 10.2, 28.22], [3.25, 8.41, 26.7]], "largest_force_eV_per_A": 0.074}, "run_times": ["structure search with the learned potential PET-MAD and D3 (327 atoms): 984 s on 16 vCPUs (AMD EPYC).", "r²SCAN+rVV10 potentials and edges of a bulk crystal in our DFT code (7 atoms): 7 s on 16 vCPUs (AMD EPYC).", "HSE06 band edges of a bulk crystal in our DFT code (7 atoms): 10 s on 16 vCPUs (AMD EPYC).", "r²SCAN+rVV10 relaxation of a slab in our DFT code, 3 runs (96 to 327 atoms): 58 to 1,528 s each on 16 vCPUs (AMD EPYC).", "r²SCAN+rVV10 single point of a slab in our DFT code (327 atoms): 385 s on 60 vCPUs (Intel Xeon).", "r²SCAN+rVV10 single point of a slab in our DFT code, 2 runs (96 to 231 atoms): 38 to 325 s each on 16 vCPUs (AMD EPYC)."]}